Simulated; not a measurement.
{"material": "R-3m LiPb(10-11) on I4/mmm CaO₂(001)", "family": "metals on semiconductors and insulators", "design": {"substrate": "CaO2", "film": "LiPb", "fit": 1}, "method": "One abrupt interface between two stoichiometric slabs in vacuum, at 0 K, with the film strained to the substrate. Indices are on the axes of each space group's standard setting. Each crystal was relaxed beforehand in r²SCAN+rVV10 in VASP. The learned potential PET-MAD ranked its faces and endings, and with D3 chose the arrangement, and but for magnetic metals and some other magnets set the film's thinning and inner displacements and each slab's far face, which DFT holds as they are. r²SCAN+rVV10 in our DFT code (PAW, 480 eV, dipole correction) relaxed up to 6 Å on each side of the interface, and the same atoms of each slab alone, for up to three pairs of endings. The values are those of the pair with the highest work of separation less the cost of its two cuts, which is the potential's less what the bare slabs gain in DFT. Band edges are those of the unstrained bulk crystals in HSE06, plus any spin–orbit shift from r²SCAN in VASP, lined up by the atoms' potentials in each slab's middle, and followed to the interface along any field there.", "check_against_measurements": {"summary": "The barriers were compared with published measurements on 249 pairs, whatever face was measured and with a pair's two barriers related by its measured gap, and were 0.45 eV off for electrons and 0.53 for holes (root mean square), with the largest misses on wide gaps. Their differences between two substrates under one metal beat predicting none, though for electrons only narrowly without the gaps of over 5 eV, but those between two metals on one substrate didn't: they were 0.44 eV off against 0.38, though 70% of those measured at 0.2 eV or more had the right sign. The works were compared with those of 62 pairs, mostly from liquid drops on ceramics or glass and then raised by 28% (the median by which the solid metals' calculated surface energies exceed their liquids' measured surface tensions), and were 0.76 J/m² too high on average, most of all on nitrides, SiC and diamond, and their differences were worse than predicting none (1.04 against 0.54 J/m²). The dipole is unchecked. Where two metals' barriers were calculated to differ by 0.65 eV or more, the measured difference was typically a third of that, so a ranking of metals is the calculation's, and may not hold in real contacts. The 25 electron barriers that were calculated at 0.6 eV or less, with 1.5 eV or more for holes, were 0.5 eV too low on average. About a fifth of the library was added after this comparison: most of its magnets, ordered alloys and semimetals, every crystal of over 24 atoms, and those with Pr, Nd or a noble gas. Eleven electron barriers with those metals, seven of them Cr's, were then 0.77 eV off, or 0.43 without Cr on BN, which was 2.2 eV too low. Three more were stopped unfinished.", "properties": {"electron barrier": {"bar": "missed, with an error in a change of substrate of 0.63 eV, against a bar of 0.40 and 1.31 for predicting no change", "least_change_taken_as_resolved": "0.65 eV"}, "hole barrier": {"bar": "missed, with an error in a change of substrate of 0.80 eV, against a bar of 0.40 and 1.71 for predicting no change", "least_change_taken_as_resolved": "0.8 eV"}}, "failed": {"a barrier's change between two metals on one substrate": "an error of 0.44 eV, against a bar of 0.40 and 0.38 for predicting no change", "work of separation": "an error in a change of 1.04 J/m², against a bar of 0.45 and 0.54 for predicting no change"}}, "known_limit": "Against measurements of liquid metals on crystals with a gap, this method's works of separation did worse than predicting no change. They are those of ideal, clean faces, and can be many times the measured ones, above all on diamond, SiC and nitrides. Our DFT code often warns that a k-mesh, which is shifted off Γ, lacks the crystal's symmetry. For 107 bulk crystals with that warning, the HSE06 gaps were within 0.1 eV of VASP's. Its effect on the slabs is untested.", "warnings": ["Nothing tests how far the two crystals would react in time, or whether this interface could be grown. Other faces, endings or oxygen contents can give very different values."], "caution": "Some of these results are doubtful; see the notes after them.", "substrate": {"formula": "CaO2", "space_group": "I4/mmm", "lattice_lengths_A": [3.273, 3.273, 6.634], "face": "(001)", "cells_in_the_ending": 1, "outer_planes_before_relaxing": "O, Ca at 0.8 Å, O at 1.5 Å", "on_the_relaxed_bare_face": "each element's outermost atom lies at a depth of 0.0 Å for O and 0.8 Å for Ca", "hse06_gap_eV": 5.11, "r2scan_rvv10_gap_without_spin_orbit_coupling_eV": 3.51, "spin_orbit_coupling_included": false, "bare_ionisation_energy_eV": 6.45, "bare_electron_affinity_eV": 1.34}, "film": {"formula": "LiPb", "space_group": "R-3m", "lattice_lengths_A": [4.973, 4.973, 6.115], "face": "(10-11)", "cells_in_the_ending": 1, "outer_planes_before_relaxing": "Li, Pb at 1.8 Å", "on_the_relaxed_bare_face": "each element's outermost atom lies at a depth of 0.0 Å for Li and 1.5 Å for Pb", "note": "The lattice lengths are the unstrained crystal's, and the bare levels the strained film's.", "bare_work_function_eV": 2.89}, "fit": "4 cells of LiPb(10-11) on 5 of CaO₂(001), with [01-1-1] along [120], in 53.6 Å² and 122 atoms; the film is strained by +4.1% and +3.8% in the plane and −3.7% along its normal", "values": {"electron_barrier_eV": 1.16, "hole_barrier_eV": 3.95, "work_of_separation_J_per_m2": 2.73, "shortest_distance_across_A": 1.86, "interface_dipole_eV": 0.39}, "standard_errors": {}, "definitions": {"electron_barrier_eV": "The substrate's conduction edge less the Fermi level.", "hole_barrier_eV": "The Fermi level less the substrate's valence edge.", "work_of_separation_J_per_m2": "The energy to part the interface into two relaxed slabs, with the film still strained.", "shortest_distance_across_A": "The shortest distance between an atom of the substrate and one of the film.", "interface_dipole_eV": "How far joining raises the film's levels against the substrate's, from where a common vacuum level puts them."}, "search": ["the learned potential PET-MAD, with D3's dispersion, relaxed 32 placings of 2 pairs of endings, and has a work of separation of 2.97 J/m² for this one", "CaO₂ ends, before relaxing and in one cell of its face, in O, Ca at 0.8 Å, O at 1.5 Å", "LiPb ends, before relaxing and in one cell of its face, in Li, Pb at 1.8 Å"], "other_endings": [], "bonding": "shortest distance across 1.86 Å (Li–O, the film's atom first); contacts within 1.17 times their covalent radii and 0.7 Å of both atoms' shortest: Li–O 18.7 per nm² at 1.86–1.95 Å, Pb–O 3.7 per nm² at 2.32–2.35 Å", "structure": {"cell_A": [[3.273, 6.546, 0.0], [-6.546, 3.273, 0.0], [0.0, 0.0, 46.08]], "symbols": "O Ca O O Ca O O Ca O O Ca O O Ca O O Ca O O Ca O O Ca O O Ca O O Ca O O Ca O O Ca O O Ca O O Ca O O Ca O O Ca O O Ca O O Ca O O Ca O O Ca O O Ca O O Ca O O Ca O O Ca O O Ca O O Ca O O Ca O O Ca O O Ca O O Ca O Pb Li Pb Li Pb Li Pb Li Pb Li Pb Li Pb Li Pb Li Pb Li Pb Li Pb Li Pb Li Pb Li Pb Li Pb Li Pb Li", "substrate_atoms": 90, "positions_from_the_learned_potential_A": [[-3.28, 3.26, 7.04], [-1.64, 4.9, 7.86], [-3.27, 3.27, 8.55], [-1.65, 4.91, 10.4], [-3.28, 3.27, 11.16], [-1.64, 4.91, 11.9], [-3.27, 3.27, 13.71], [-1.64, 4.91, 14.46], [-3.27, 3.27, 15.21], [-1.64, 4.91, 17.03], [-3.27, 3.27, 17.78], [-1.64, 4.91, 18.53], [-3.27, 3.27, 20.34], [-1.63, 4.92, 20.93], [-3.2, 3.23, 21.83], [-1.52, 4.94, 23.96], [-3.26, 3.31, 24.13], [-2.08, 4.98, 25.36], [-3.28, 6.54, 7.04], [-1.64, 8.18, 7.86], [-3.27, 6.54, 8.55], [-1.65, 8.19, 10.4], [-3.28, 6.55, 11.16], [-1.64, 8.18, 11.9], [-3.27, 6.55, 13.71], [-1.64, 8.18, 14.46], [-3.27, 6.55, 15.21], [-1.64, 8.18, 17.03], [-3.27, 6.55, 17.78], [-1.64, 8.18, 18.53], [-3.27, 6.55, 20.34], [-1.62, 8.18, 20.89], [-3.19, 6.59, 21.83], [-1.6, 8.22, 24.56], [-3.27, 6.54, 24.12], [0.26, 6.43, 26.86], [-3.28, 9.81, 7.04], [-4.91, 4.9, 7.86], [-3.27, 9.81, 8.55], [-4.92, 4.91, 10.4], [3.26, 6.55, 11.16], [-4.91, 4.91, 11.9], [0.0, 0.0, 13.71], [-4.91, 4.91, 14.46], [0.0, 0.0, 15.21], [-4.91, 4.91, 17.03], [0.0, 0.0, 17.78], [-4.91, 4.91, 18.53], [0.0, 0.0, 20.34], [-4.9, 4.89, 21.32], [-3.27, 9.72, 21.85], [-4.87, 4.89, 23.73], [-6.43, 3.33, 24.3], [-3.19, 9.75, 26.65], [-0.0, 3.26, 7.04], [1.63, 4.9, 7.86], [-0.0, 3.27, 8.55], [1.62, 4.91, 10.4], [-0.01, 3.27, 11.16], [1.64, 4.91, 11.9], [0.0, 3.27, 13.71], [1.64, 4.91, 14.46], [0.0, 3.27, 15.21], [1.64, 4.91, 17.03], [0.0, 3.27, 17.78], [1.64, 4.91, 18.53], [0.0, 3.27, 20.34], [1.64, 4.91, 20.93], [0.02, 3.35, 21.83], [1.65, 4.97, 24.14], [0.08, 3.2, 24.08], [1.63, 4.19, 25.44], [-0.0, 6.54, 7.04], [-1.64, 1.63, 7.86], [-0.0, 6.54, 8.55], [-1.65, 1.64, 10.4], [-0.01, 6.55, 11.16], [-1.64, 1.64, 11.9], [0.0, 6.55, 13.71], [-1.64, 1.64, 14.46], [0.0, 6.55, 15.21], [-1.64, 1.64, 17.03], [0.0, 6.55, 17.78], [-1.64, 1.64, 18.53], [0.0, 6.55, 20.34], [-1.63, 1.62, 21.0], [0.02, 6.53, 21.86], [-1.66, 1.54, 23.72], [-0.01, 6.63, 24.54], [-1.58, 2.0, 25.16], [-3.04, 7.97, 39.04], [1.06, 3.88, 37.37], [-3.03, 7.97, 35.79], [1.05, 3.88, 34.06], [-3.04, 7.97, 32.37], [0.99, 3.9, 30.57], [-3.04, 7.93, 29.23], [1.82, 5.31, 26.87], [-4.67, 4.7, 39.04], [-0.58, 0.61, 37.37], [-4.67, 4.7, 35.79], [-0.58, 0.6, 34.06], [-4.68, 4.69, 32.37], [-0.59, 0.6, 30.76], [-5.36, 4.36, 28.28], [-1.48, 1.05, 26.73], [0.23, 6.34, 39.04], [-2.21, 5.52, 37.37], [0.24, 6.34, 35.79], [-2.22, 5.51, 34.06], [0.23, 6.33, 32.37], [-2.24, 5.39, 30.6], [0.02, 6.86, 29.06], [-1.08, 5.15, 26.9], [-1.4, 3.06, 39.04], [-3.85, 2.24, 37.37], [-1.39, 3.06, 35.79], [-3.86, 2.24, 34.06], [-1.41, 3.06, 32.37], [-3.99, 2.6, 30.65], [-1.46, 2.96, 29.06], [-1.88, 8.42, 26.39]], "relaxed_positions_A": [[-3.28, 3.26, 7.04], [-1.64, 4.9, 7.86], [-3.27, 3.27, 8.55], [-1.65, 4.91, 10.4], [-3.28, 3.27, 11.16], [-1.64, 4.91, 11.9], [-3.27, 3.27, 13.71], [-1.64, 4.91, 14.46], [-3.27, 3.27, 15.21], [-1.64, 4.91, 17.03], [-3.27, 3.27, 17.78], [-1.64, 4.91, 18.53], [-3.27, 3.27, 20.34], [-1.65, 4.91, 21.02], [-3.27, 3.21, 21.83], [-1.52, 4.93, 23.79], [-3.28, 3.3, 24.18], [-1.97, 4.95, 25.23], [-3.28, 6.54, 7.04], [-1.64, 8.18, 7.86], [-3.27, 6.54, 8.55], [-1.65, 8.19, 10.4], [-3.28, 6.55, 11.16], [-1.64, 8.18, 11.9], [-3.27, 6.55, 13.71], [-1.64, 8.18, 14.46], [-3.27, 6.55, 15.21], [-1.64, 8.18, 17.03], [-3.27, 6.55, 17.78], [-1.64, 8.18, 18.53], [-3.27, 6.55, 20.34], [-1.63, 8.18, 20.94], [-3.23, 6.59, 21.82], [-1.6, 8.21, 24.54], [-3.24, 6.55, 24.14], [0.24, 6.44, 26.81], [-3.28, 9.81, 7.04], [-4.91, 4.9, 7.86], [-3.27, 9.81, 8.55], [-4.92, 4.91, 10.4], [3.26, 6.55, 11.16], [-4.91, 4.91, 11.9], [0.0, 0.0, 13.71], [-4.91, 4.91, 14.46], [0.0, 0.0, 15.21], [-4.91, 4.91, 17.03], [0.0, 0.0, 17.78], [-4.91, 4.91, 18.53], [0.0, 0.0, 20.34], [-4.92, 4.88, 21.41], [-3.29, 9.71, 21.84], [-4.88, 4.89, 23.72], [-6.46, 3.33, 24.39], [-3.2, 9.76, 26.62], [-0.0, 3.26, 7.04], [1.63, 4.9, 7.86], [-0.0, 3.27, 8.55], [1.62, 4.91, 10.4], [-0.01, 3.27, 11.16], [1.64, 4.91, 11.9], [0.0, 3.27, 13.71], [1.64, 4.91, 14.46], [0.0, 3.27, 15.21], [1.64, 4.91, 17.03], [0.0, 3.27, 17.78], [1.64, 4.91, 18.53], [0.0, 3.27, 20.34], [1.62, 4.9, 21.01], [-0.04, 3.33, 21.82], [1.66, 4.97, 23.97], [0.07, 3.22, 24.15], [1.65, 4.28, 25.32], [-0.0, 6.54, 7.04], [-1.64, 1.63, 7.86], [-0.0, 6.54, 8.55], [-1.65, 1.64, 10.4], [-0.01, 6.55, 11.16], [-1.64, 1.64, 11.9], [0.0, 6.55, 13.71], [-1.64, 1.64, 14.46], [0.0, 6.55, 15.21], [-1.64, 1.64, 17.03], [0.0, 6.55, 17.78], [-1.64, 1.64, 18.53], [0.0, 6.55, 20.34], [-1.63, 1.61, 21.15], [-0.03, 6.52, 21.84], [-1.68, 1.53, 23.63], [-0.0, 6.59, 24.6], [-1.59, 1.92, 25.07], [-3.05, 8.03, 39.25], [1.05, 3.94, 37.57], [-3.04, 8.04, 36.0], [1.05, 3.94, 34.27], [-3.05, 8.03, 32.57], [0.98, 3.93, 30.52], [-3.0, 8.01, 29.29], [1.81, 5.31, 26.91], [-4.68, 4.76, 39.25], [-0.58, 0.67, 37.57], [-4.67, 4.76, 36.0], [-0.59, 0.67, 34.27], [-4.69, 4.76, 32.57], [-0.59, 0.66, 30.73], [-5.33, 4.42, 28.28], [-1.49, 1.05, 26.79], [0.23, 6.4, 39.25], [-2.22, 5.58, 37.57], [0.24, 6.4, 36.0], [-2.23, 5.58, 34.27], [0.22, 6.39, 32.57], [-2.32, 5.4, 30.6], [0.05, 6.66, 29.11], [-1.14, 5.19, 26.94], [-1.41, 3.12, 39.25], [-3.86, 2.31, 37.57], [-1.4, 3.13, 36.0], [-3.86, 2.3, 34.27], [-1.41, 3.12, 32.57], [-3.94, 2.63, 30.62], [-1.44, 3.02, 29.02], [-1.86, 8.43, 26.44]], "largest_force_eV_per_A": 0.078}, "notes_on_the_results": {"warnings": ["The joined cell has rearranged, moving an atom of O in CaO₂ by 3.0 Å and an atom of Li in LiPb by 1.7 Å, and another search could end elsewhere.", "The crystals have begun to react or mix, and the values include that. These atoms have lost at least half of their shortest bonds to their own crystal, and are bonded to the other: 3 O of CaO₂ (from O to Li)."]}, "run_times": ["structure search with the learned potential PET-MAD and D3 (122 atoms): 316 s on 16 vCPUs (AMD EPYC).", "r²SCAN+rVV10 potentials and edges of a bulk crystal in our DFT code (3 atoms): 4 s on 16 vCPUs (AMD EPYC).", "HSE06 band edges of a bulk crystal in our DFT code (3 atoms): 6 s on 16 vCPUs (AMD EPYC).", "r²SCAN+rVV10 relaxation of a slab in our DFT code, 3 runs (32 to 122 atoms): 59 to 316 s each on 16 vCPUs (Intel Xeon).", "r²SCAN+rVV10 single point of a slab in our DFT code, 3 runs (32 to 122 atoms): 36 to 184 s each on 16 vCPUs (Intel Xeon)."]}